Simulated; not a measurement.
{"material": "amorphous Si₇₂La₂₈ oxynitride with 22% N", "family": "silicate, aluminate and oxynitride glasses", "design": {"Al": 0, "Mg": 0, "Sr": 0, "La": 28, "Y": 0, "Sc": 0, "Ta": 0, "Ti": 0, "nitrogen": 22}, "nominal_atomic_percent": {"Si": 26.91, "La": 10.46, "O": 48.85, "N": 13.78}, "method": "One small cell of this glass, which a learned potential quenched from the melt. r²SCAN in the DFT code relaxed the atoms without spin, in a cell whose volume the potential had set, and HSE06 was run on the result. A gap lies between a cell's highest filled and lowest empty levels at Γ, so tail and defect states count. The formation energy is from the elements' crystals and O₂ and N₂ molecules, with no correction. The quench is many orders of magnitude faster than any real melt's, and the glass has no hydrogen or pores, so a deposited film may be denser or lighter. This composition may crystallise, unmix or lose nitrogen when it is really melted.", "check_against_measurements": "None of these values has been checked against measurements.", "atoms_in_the_cell": {"La": 9, "N": 11, "O": 39, "Si": 21}, "shows_crystalline_order": false, "formation_energy_ev_per_atom": -2.752, "r2scan_gap_ev": 3.845, "hse06_gap_ev": 4.923, "relaxation": {"converged": true, "steps": 8, "energy_change_ev": -0.161, "largest_force_left_ev_per_angstrom": 0.054}, "structure_from_the_learned_potential": {"cubic_cell_side_angstrom": 10.434, "positions_angstrom": {"La": [[6.329, 4.523, 4.51], [4.65, 4.082, 8.202], [1.484, 7.142, 8.283], [0.125, 2.491, 3.664], [10.1, 6.294, 1.941], [8.68, 5.352, 8.447], [3.76, 5.682, 1.178], [9.716, 10.232, 0.395], [3.493, 2.082, 1.151]], "N": [[6.0, 5.756, 2.116], [6.758, 7.576, 7.821], [3.504, 1.0, 9.349], [1.711, 9.131, 10.162], [0.312, 5.551, 6.488], [4.669, 2.766, 5.368], [4.965, 0.26, 3.979], [2.581, 1.641, 3.603], [8.123, 7.47, 2.46], [4.495, 0.181, 6.73], [8.76, 1.712, 7.762]], "O": [[2.74, 9.532, 4.861], [8.165, 5.078, 5.955], [1.439, 1.188, 0.545], [10.4, 3.203, 9.341], [7.054, 3.241, 2.127], [8.003, 5.02, 0.342], [7.487, 9.504, 4.026], [6.87, 1.324, 5.766], [9.441, 1.218, 5.166], [7.036, 3.667, 8.427], [9.788, 4.899, 3.906], [0.435, 5.64, 9.97], [0.739, 0.727, 8.576], [7.82, 1.881, 10.357], [9.468, 7.587, 8.079], [5.67, 8.559, 2.372], [0.782, 2.839, 6.906], [0.285, 8.859, 1.975], [4.561, 7.983, 6.073], [9.311, 7.32, 4.847], [8.207, 9.509, 9.332], [5.358, 3.944, 0.243], [2.527, 3.935, 10.331], [2.094, 3.889, 5.003], [2.914, 9.757, 2.223], [0.497, 3.958, 1.534], [5.454, 5.555, 6.461], [2.444, 8.867, 7.353], [6.017, 1.34, 8.536], [6.618, 0.581, 1.898], [4.495, 6.571, 9.251], [8.282, 9.648, 6.679], [5.08, 9.264, 9.083], [2.141, 7.185, 1.694], [6.742, 7.17, 4.935], [2.578, 4.829, 7.517], [6.53, 7.567, 0.127], [3.871, 3.923, 2.993], [9.086, 1.448, 2.101]], "Si": [[6.658, 4.539, 1.088], [9.539, 5.707, 5.315], [3.354, 3.028, 4.295], [4.737, 0.297, 8.443], [5.255, 1.153, 5.498], [1.825, 8.773, 1.401], [10.408, 2.095, 8.106], [1.448, 4.31, 6.482], [5.895, 7.119, 6.363], [6.204, 9.93, 3.088], [8.363, 0.812, 6.27], [7.633, 1.816, 1.551], [6.612, 7.322, 1.746], [8.221, 8.644, 7.977], [5.643, 7.743, 9.201], [3.242, 0.068, 3.671], [7.418, 2.129, 8.768], [0.89, 4.101, 10.407], [7.976, 7.921, 4.082], [1.984, 0.315, 9.655], [3.542, 9.253, 6.263]]}}, "structure_relaxed_by_dft": {"cubic_cell_side_angstrom": 10.434, "positions_angstrom": {"La": [[6.309, 4.495, 4.522], [4.599, 4.194, 8.279], [1.455, 7.17, 8.229], [0.151, 2.486, 3.615], [10.127, 6.291, 1.957], [8.69, 5.307, 8.425], [3.709, 5.641, 1.307], [9.694, 10.208, 0.389], [3.554, 2.055, 1.133]], "N": [[5.976, 5.768, 2.104], [6.755, 7.579, 7.801], [3.508, 0.978, 9.325], [1.656, 9.171, 10.177], [0.292, 5.533, 6.464], [4.671, 2.754, 5.374], [4.973, 0.252, 3.994], [2.603, 1.644, 3.592], [8.112, 7.453, 2.442], [4.524, 0.162, 6.721], [8.76, 1.712, 7.778]], "O": [[2.74, 9.524, 4.854], [8.16, 5.082, 5.935], [1.497, 1.253, 0.551], [10.421, 3.199, 9.366], [7.049, 3.258, 2.145], [7.971, 5.029, 0.324], [7.513, 9.509, 3.993], [6.891, 1.336, 5.765], [9.458, 1.254, 5.178], [6.984, 3.632, 8.414], [9.806, 4.862, 3.893], [0.433, 5.632, 9.977], [0.717, 0.723, 8.61], [7.792, 1.907, 10.369], [9.451, 7.573, 8.064], [5.666, 8.572, 2.352], [0.786, 2.829, 6.931], [0.288, 8.875, 1.993], [4.551, 7.974, 6.063], [9.318, 7.294, 4.798], [8.187, 9.479, 9.328], [5.338, 3.929, 0.274], [2.567, 3.97, 10.295], [2.084, 3.87, 5.017], [2.921, 9.788, 2.212], [0.586, 3.98, 1.548], [5.442, 5.563, 6.434], [2.467, 8.902, 7.359], [6.062, 1.233, 8.562], [6.612, 0.607, 1.914], [4.514, 6.537, 9.232], [8.3, 9.662, 6.68], [5.032, 9.216, 9.079], [2.16, 7.223, 1.686], [6.747, 7.197, 4.927], [2.537, 4.838, 7.524], [6.518, 7.568, 0.115], [3.867, 3.945, 3.056], [9.086, 1.471, 2.093]], "Si": [[6.64, 4.546, 1.089], [9.53, 5.69, 5.287], [3.346, 3.018, 4.324], [4.744, 0.26, 8.442], [5.276, 1.152, 5.512], [1.816, 8.798, 1.408], [10.411, 2.093, 8.129], [1.43, 4.298, 6.486], [5.895, 7.124, 6.343], [6.203, 9.932, 3.09], [8.385, 0.827, 6.274], [7.629, 1.838, 1.558], [6.602, 7.33, 1.73], [8.218, 8.64, 7.968], [5.646, 7.722, 9.184], [3.245, 0.066, 3.667], [7.397, 2.111, 8.778], [0.927, 4.11, 10.404], [7.984, 7.919, 4.059], [1.983, 0.339, 9.664], [3.547, 9.25, 6.251]]}}, "run_times": ["a learned potential's quench at 7 K/ps in LAMMPS, 4 melts to a run, 4 runs (399 to 401 atoms): 3,791 to 4,549 s each on 4 vCPUs (AMD EPYC).", "a learned potential's quench of 6 small cells in LAMMPS (80 atoms): 230 s on 4 vCPUs (AMD EPYC).", "r²SCAN relaxation, 6 runs (78 to 83 atoms): 27 to 73 s each on 16 vCPUs (AMD EPYC, Intel Xeon).", "r²SCAN single point, 6 runs (78 to 83 atoms): 6 to 16 s each on 16 vCPUs (AMD EPYC, Intel Xeon).", "HSE06 single point, 6 runs (78 to 83 atoms): 15 to 44 s each on 16 vCPUs (AMD EPYC, Intel Xeon)."]}